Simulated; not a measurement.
{"formula": "LaAtBr", "space_group": "Cmcm", "property": "plasma frequency and Fermi velocity", "method": {"name": "r²SCAN+rVV10", "program": "The DFT code and BoltzTraP2 26.3.1", "known_error": "In our tests on 28 metals, its plasma frequencies missed the measured ones by 13% in the median and were mostly too high, most of all in the magnets Fe and FeSn, at 1.7 and 2.6 times the measured."}, "notes": ["BoltzTraP2 interpolated the bands from 1998 irreducible k-points. The sums over the Fermi surface are at 300 K, without spin–orbit coupling. The plasma frequency is Drude's, unscreened. All electrons are taken to have one mean free path λ, which isn't calculated. Correlations that make electrons heavier are left out.", "The remaining notes are on the crystal's structure and ground state.", "Nearly all the compounds of At from which the hull is built are copies of like elements' compounds, so a missing competing phase is likelier than usual.", "Spin–orbit coupling, left out unless a result names it, is strong in At. In our r²SCAN tests it raised four astatides' formation energies by 0.2 eV per At atom, lowered KAtF₄'s by as much, and narrowed the astatides' gaps by up to 0.9 eV."], "structure": {"cell": {"a": 5.417, "b": 14.424, "c": 5.45}, "sites": [["La", "4c", 0, 0.2498, 0.25], ["At", "4c", 0, 0.6043, 0.25], ["Br", "4c", 0, 0.8634, 0.25]], "relaxed_in": "r²SCAN+rVV10", "starting_structure": "a guess, made by putting other elements into another crystal's structure, with its cell estimated from like compounds, by learned potentials and a fit to DFT's volumes"}, "values": {"plasma_frequency_eV": 2.42, "rms_fermi_velocity_1e5_m_per_s": 4.84, "resistivity_times_mean_free_path_1e-16_ohm_m2": 41.2, "lowest_plasma_frequency_eV": 0.37, "highest_plasma_frequency_eV": 3.0, "resistivity_times_mean_free_path_along_best_axis_1e-16_ohm_m2": 26.8, "resistivity_times_mean_free_path_along_worst_axis_1e-16_ohm_m2": null}, "ground_state": {"method": "r²SCAN+rVV10", "program": "dft", "energy_above_hull_meV_per_atom": 32, "magnetic_order": "none"}, "notes_on_the_results": {"notes": ["The plasma frequency is 3.00 eV along c, 2.91 along a and 0.37 along b, with a root mean square of 2.42. On their own k-mesh, these sums have 0.34 states per eV and atom at the Fermi level.", "The resistivity times λ is 26.8 × 10⁻¹⁶ Ω m² along c, 28.6 along a and 1600 along b, with a harmonic mean of 41.2. A product of over 999 isn't given as a value, since it is only rough, and the k-mesh's noise can make it far too low.", "The remaining notes are on the crystal's structure and ground state.", "The crystal's relaxation began in space group P2_1/m with 6 atoms in the primitive cell, and ended within 0.03 Å of the higher symmetry of space group Cmcm."]}, "run_times": {"this_property": ["r²SCAN+rVV10 single point with band energies, 7 runs (6 atoms, 216 k-points): from 16 s (bands at 108 k-points) to 2.5 min (bands at 1,998 k-points) on 16 vCPUs (Intel Xeon), summing to 5.2 min.", "BoltzTraP2, band interpolation and Boltzmann transport, 4 runs (6 atoms, 2 bands): from 2 s (108 irreducible k-points) to 15 s (1,998 irreducible k-points) on 4 vCPUs (Intel Xeon), summing to 22 s.", "Together these used 85 vCPU-minutes."]}}